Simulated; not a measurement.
{"film": "amorphous In–Zn oxide (In:Zn = 1:5)", "defect": "one added O", "series": "Added O atoms in amorphous In–Zn oxide (In:Zn = 1:5), from site to site", "method": "Plane-wave PAW DFT in our DFT code, at the one k-point (¼, ¼, ¼) and at the film's own fixed lattice. r²SCAN found the structures, with the middle of a smooth cutoff at 330 eV in the searches and then at 540 eV. HSE06, DD-PBE0 and HISS are single points at those structures, at 510 eV. DD-PBE0 has 1/ε∞ = 0.253 of exact exchange, by the film's calculated ε∞, and HISS is a double range-separated hybrid. An even number of electrons was relaxed without spin, and then tested for a lower magnetic state in r²SCAN, but in the hybrids only at a peroxide's saddles with a narrow gap. \"HSE06, relaxed\" is no single point, but has each structure converged again in HSE06. At each charge DFT relaxed starting structures about the site. Where a first round of those gave a form of the wanted sort, with an even number of electrons, a learned potential proposed more. The lowest form of that sort was taken, which needn't be the lowest in the cell. Where hops were searched, it then settled, step by step, into any lower minimum that it reaches with its charge kept, either over less than 0.2 eV or, if that minimum is no hop away, by a way no higher than its lowest hop. The film wasn't annealed about it. At −2 the added O is an oxide ion like the rest, and is taken to be the one that is left over when all O are matched to the perfect film's sites by the least movement. At 0 two O are bonded, as a peroxide. The first starts lay within about 3.5 Å of the chosen O, and were followed wherever they relaxed to. The charge −1, which has one hole within 4.2 Å of the added O, was searched from their forms. A single hole counts as trapped if two atoms have at least 0.45 of its spin in r²SCAN, by Hirshfeld's moments. r²SCAN tends to spread a hole, and to distort the film too little about it. It may find none where a hybrid would, and the hybrids' single points may bind one too weakly. That, or a missed form, would make the correlation energy U too low. So a hole was also relaxed in HSE06 directly, with the metals pushed back from one O near the defect, and the spin set there. It began from r²SCAN's lowest minimum, or from the form with no hole, and r²SCAN's starts may include its result. In \"HSE06, relaxed\", levels and comparisons between sites take the lower of the two forms, unless that hole went over 4.2 Å away. Where it's over 0.1 eV the lower, those comparisons leave out the other methods' values that involve this charge, as a film's means always do. They leave out those values in every method where HSE06's hole didn't stay at the defect, and r²SCAN's lies over 0.2 eV above one that spread or went elsewhere. A hop moves the defect by over 1.5 Å, or changes which anions are bonded to each other. It keeps its charge all the way, and in r²SCAN has a barrier back of at least 0.15 eV. Ways on which the charge leaves for a band weren't aimed at, and don't count. An oxide ion often moves by pushing on the next, so any O within 3 Å of it may make that move. But where the spare's own place moves no more than 1.5 Å, it's called a rearrangement, and isn't ranked among the ion's hops. A peroxide's paths were searched without spin, so a lower one on which its two holes part would be missed. A hop's barrier is r²SCAN's highest saddle over the start, with no zero-point energy or correction for images. Where it has several, those within 0.1 eV of that one were tested too, and some lower ones, as where its prefactor is large. So was every saddle at which a peroxide's bond is over 1.6 Å long, or shared with a third O, as the hybrids raise those. Its rate adds the waiting time over any of them that lengthens the wait by a quarter or more in some method. An untested one may still be the slowest. A rate is along that one way, and counts no time in any minimum but the start. A hop's end may fall further. A single hop may be undone, so these aren't the activation energies of diffusion. Climbing-image nudged elastic bands (NEBs) ran towards the likeliest neighbouring minima. A saddle was sought at each hump, and any that converged was relaxed down both sides, until saddles, or NEBs with no hump, joined the two ends, or a few rounds had run. The lowest hops found are given, with each sort of end in turn. Rates are from harmonic transition-state theory with quantum modes and no thermal expansion, times Skodje and Truhlar's tunnelling factor for a parabolic barrier. A prefactor is one saddle's rate divided by exp(−barrier/kT), so it includes the zero-point energy, which the barrier leaves out. Every method's rate has r²SCAN's prefactor, in which any other mode within 15 cm⁻¹ of zero counts as 15. The modes are the whole cell's, at the lower cutoff. Structures and charges are r²SCAN's. A way that was still unjoined after a few rounds of NEBs was dropped, unless those put it under every joined hop, in which case more were run. In, Ga and Zn count as bonded to O, F or N within 2.65, 2.35 and 2.5 Å, and to Cl within 0.35 more. Two anions are bonded within 2.1 Å, or 2.3 with Cl. A metal's count of O leaves out an added O₂. Its bond to O is broken or made if it passes that length by 0.15 Å on both sides.", "film's_making": "The film is modelled by 6 cubic, periodic and stoichiometric cells of 150 atoms, with no surface and no hydrogen of their own. A learned potential cooled each from a melt, at 30 K/ps from 1,900 to 700 K, at no pressure. Most compositions were cooled more slowly, but those like this one then tend to crystallise. 2 more of this film's cells were dropped for beginning to crystallise. r²SCAN relaxed the cells to zero pressure, though a cube keeps a shear stress of about 1 GPa, and aged them: it put a vacancy (neutral, and +2) or a proton at each O, or a hydride beside each metal atom, relaxed, undid that and relaxed again, and kept any form that was over 0.04 eV lower with no O–O or metal–metal bond. A wider search can still find lower ones. A sputtered or ALD film isn't made so, and its structure may differ.", "known_errors": "At 14 sites of seven such defects in two compositions, r²SCAN's search was repeated with about twice the starts and paths. Two, of F and Cl in an O's place, found lower starts and hadn't ended. Of the others' 14 lowest barriers, eight stayed within 0.05 eV, and six fell, by 3 to 23%, so a lower hop is often missed. Converged again in cells four times as large, in r²SCAN at the lower cutoff, 13 barriers moved by 0.06 eV (root mean square; 4% of their mean), and one of them by about 20%. Another, which moves 26 atoms, didn't converge there. At the same structures, 94 r²SCAN barriers, none of them O₂'s, differed in VASP by 0.05 eV (root mean square; 4% of their mean), and the oxide ion's by 9%. Against the RPA at the same structures, 131 barriers of F, Cl, N₂ and the oxide ion differed by 8% in r²SCAN, 4% in HSE06, 5% in DD-PBE0 and 14% in HISS (root mean squares, over their mean of 1.3 eV). But 31 of a peroxide were on average 5% under the RPA's in r²SCAN, and 28% over it in HSE06, 33% in DD-PBE0 and 55% in HISS. These defects' prefactors weren't tested, and nor was the harmonic approximation.", "lab_check": "We know of no measured barrier or rate that is surely this defect's, so these values are unchecked.", "cell": {"atoms": "In12 Zn60 O78", "side_Å": 12.18, "film's_density_g/cm³": 5.92}, "site": "cell 5, site 98, an O that was chosen at random, apart from its cell's others", "charges": [{"charge": "−2", "start": {"it_is": "an oxide ion", "its_anions": [{"atom": "O", "its_metals_(and_how_many_O_each_has)": "Zn at 2.00 Å (4 O), In at 2.09 Å (6 O), In at 2.24 Å (6 O), In at 2.27 Å (5 O)", "Bader_charge_e": -1.3}]}, "other_charges'_lowest_forms,_with_electrons_at_the_conduction_edge": {"0": {"away_Å": 2.1, "over_this_start,_with_that_move_but_no_barrier_eV": {"r²SCAN": 1.73, "HSE06": 2.08, "DD-PBE0": 2.72, "HISS": 3.08, "HSE06, relaxed": 2.12}}, "−1": {"away_Å": 0.3, "over_this_start,_with_that_move_but_no_barrier_eV": {"HSE06, relaxed": 1.53}}}, "search": "22 relaxations at neighbouring places, 20 NEBs and 17 saddles, some of which may be the same", "hops": [{"hop": "the spare oxide ion moves on", "found_by": "the search from cell 5, site 147, which reached this same start", "the_spare's_place_moves,_whichever_O_takes_it,_by_Å": 4.39, "saddles_on_the_way": 2, "film's_change": {"furthest_move": "O by 2.16 Å", "move_over_0.5_Å": "7 O, 11 Zn and 1 In", "bonds_broken": "4 In–O and 11 Zn–O", "bonds_made": "3 In–O and 13 Zn–O"}, "saddle": {"its_unstable_mode_moves_most": "O", "moving_O's_metals": "Zn at 1.93 Å (4 O), Zn at 2.00 Å (4 O), In at 2.06 Å (5 O)", "atoms_within_3.5_Å_of_the_moving_O_xyz": "O 0.00 0.00 0.00; Zn -0.45 1.19 1.45; Zn 1.30 -1.17 0.98; In 0.49 -0.29 -1.98; O 1.74 -1.92 -0.80; Zn 2.08 1.77 0.10; O -1.27 1.04 -2.24; In -2.71 0.45 -0.72; O 2.55 0.40 1.34; O -2.31 1.49 1.17; O 0.71 2.70 1.20; O 0.12 -2.49 1.98; O 0.06 0.41 3.19", "imaginary_wavenumber_cm⁻¹": 102}, "end": {"it_is": "an oxide ion", "its_anions": [{"atom": "O", "its_metals_(and_how_many_O_each_has)": "Zn at 1.98 Å (4 O), Zn at 2.01 Å (5 O), Zn at 2.09 Å (5 O), Zn at 2.12 Å (5 O)", "Bader_charge_e": -1.29}]}, "end_over_the_start_eV": {"r²SCAN": 1.01, "HSE06": 1.09, "DD-PBE0": 1.09, "HISS": 1.15, "HSE06, relaxed": 1.09}, "barrier_eV": {"r²SCAN": 1.19, "HSE06": 1.24, "DD-PBE0": 1.24, "HISS": 1.26, "HSE06, relaxed": 1.25}, "barrier's_range_across_methods": {"eV": 0.07, "percent_of_their_mean": 6}, "zero-point_change_eV": 0.03, "rates": {"100 °C": {"prefactor_THz": 4.5, "log10_of_the_rate_per_second": {"r²SCAN": -3.4, "HSE06": -4.1, "DD-PBE0": -4.1, "HISS": -4.3, "HSE06, relaxed": -4.2}, "range_in_decades": 1.0}, "250 °C": {"prefactor_THz": 5.6, "log10_of_the_rate_per_second": {"r²SCAN": 1.3, "HSE06": 0.8, "DD-PBE0": 0.8, "HISS": 0.6, "HSE06, relaxed": 0.7}, "range_in_decades": 0.7}, "400 °C": {"prefactor_THz": 6.2, "log10_of_the_rate_per_second": {"r²SCAN": 3.9, "HSE06": 3.5, "DD-PBE0": 3.5, "HISS": 3.4, "HSE06, relaxed": 3.4}, "range_in_decades": 0.5}}, "notes": ["At the end, in r²SCAN, the highest filled level lies over the conduction edge or within 0.3 eV of it, so in a larger cell the band may take its electrons.", "Much of the cell rearranges on the way, so its barrier and prefactor may depend strongly on the cell's size."]}, {"hop": "the spare oxide ion moves on", "found_by": "the search from cell 5, site 147, which reached this same start", "the_spare's_place_moves,_whichever_O_takes_it,_by_Å": 7.3, "saddles_on_the_way": 1, "film's_change": {"furthest_move": "O by 2.86 Å", "move_over_0.5_Å": "6 O, 2 Zn and 1 In", "bonds_broken": "4 In–O and 4 Zn–O", "bonds_made": "2 In–O and 8 Zn–O"}, "saddle": {"its_unstable_mode_moves_most": "O", "moving_O's_metals": "Zn at 1.88 Å (4 O), Zn at 1.97 Å (4 O), In at 2.01 Å (5 O)", "atoms_within_3.5_Å_of_the_moving_O_xyz": "O 0.00 0.00 0.00; Zn -1.74 -0.28 -0.64; Zn 0.60 -0.82 1.68; In 1.83 0.54 -0.64; O 2.04 0.62 1.49; O 0.39 -2.57 0.77; Zn -1.96 1.19 1.63; Zn 0.31 -1.72 -2.21; O -2.54 1.39 -0.19; O -2.39 -1.65 0.78; O 1.35 0.33 -2.71; O -1.65 -1.42 -2.15; O -0.56 2.76 1.40; O -1.27 0.19 3.06; Zn -1.39 3.04 -0.36; O 2.03 2.67 -0.67; Zn 1.42 2.83 1.34", "imaginary_wavenumber_cm⁻¹": 61}, "end": {"it_is": "an oxide ion", "its_anions": [{"atom": "O", "its_metals_(and_how_many_O_each_has)": "Zn at 1.91 Å (4 O), Zn at 1.94 Å (4 O), In at 2.11 Å (5 O), Zn at 2.25 Å (5 O)", "Bader_charge_e": -1.29}]}, "end_over_the_start_eV": {"r²SCAN": 1.09, "HSE06": 1.07, "DD-PBE0": 1.08, "HISS": 1.16, "HSE06, relaxed": 1.07}, "barrier_eV": {"r²SCAN": 1.26, "HSE06": 1.26, "DD-PBE0": 1.26, "HISS": 1.36, "HSE06, relaxed": 1.26}, "barrier's_range_across_methods": {"eV": 0.1, "percent_of_their_mean": 8}, "zero-point_change_eV": -0.05, "rates": {"100 °C": {"prefactor_THz": 81.0, "log10_of_the_rate_per_second": {"r²SCAN": -3.1, "HSE06": -3.1, "DD-PBE0": -3.2, "HISS": -4.4, "HSE06, relaxed": -3.2}, "range_in_decades": 1.4}, "250 °C": {"prefactor_THz": 69.0, "log10_of_the_rate_per_second": {"r²SCAN": 1.7, "HSE06": 1.7, "DD-PBE0": 1.7, "HISS": 0.8, "HSE06, relaxed": 1.7}, "range_in_decades": 1.0}, "400 °C": {"prefactor_THz": 65.0, "log10_of_the_rate_per_second": {"r²SCAN": 4.4, "HSE06": 4.4, "DD-PBE0": 4.3, "HISS": 3.6, "HSE06, relaxed": 4.4}, "range_in_decades": 0.8}}}, {"hop": "the spare oxide ion moves on", "the_spare's_place_moves,_whichever_O_takes_it,_by_Å": 3.42, "saddles_on_the_way": 2, "film's_change": {"furthest_move": "O by 1.97 Å", "move_over_0.5_Å": "5 O, 6 Zn and 1 In", "bonds_broken": "2 In–O and 7 Zn–O", "bonds_made": "1 In–O and 7 Zn–O"}, "saddle": {"its_unstable_mode_moves_most": "O", "moving_O's_metals": "Zn at 1.83 Å (3 O), Zn at 1.95 Å (4 O), In at 2.03 Å (5 O)", "atoms_within_3.5_Å_of_the_moving_O_xyz": "O 0.00 0.00 0.00; Zn 1.19 1.38 0.15; Zn -1.00 -1.34 1.00; In -1.21 -0.03 -1.62; O -2.55 -0.37 0.43; O 0.20 -2.67 0.39; O 1.20 1.54 2.00; O 0.46 0.53 -2.79; Zn -2.15 1.09 1.71; Zn 1.94 -2.66 -0.26; O 2.07 2.32 -1.21", "imaginary_wavenumber_cm⁻¹": 74}, "end": {"it_is": "an oxide ion", "its_anions": [{"atom": "O", "its_metals_(and_how_many_O_each_has)": "Zn at 1.88 Å (3 O), Zn at 2.04 Å (4 O), In at 2.08 Å (5 O), Zn at 2.12 Å (4 O)", "Bader_charge_e": -1.28}]}, "end_over_the_start_eV": {"r²SCAN": 1.13, "HSE06": 1.09, "DD-PBE0": 1.09, "HISS": 1.01, "HSE06, relaxed": 1.08}, "barrier_eV": {"r²SCAN": 1.45, "HSE06": 1.38, "DD-PBE0": 1.38, "HISS": 1.25, "HSE06, relaxed": 1.37}, "barrier's_range_across_methods": {"eV": 0.2, "percent_of_their_mean": 15}, "zero-point_change_eV": 0.05, "rates": {"100 °C": {"prefactor_THz": 3.3, "log10_of_the_rate_per_second": {"r²SCAN": -7.0, "HSE06": -6.0, "DD-PBE0": -6.1, "HISS": -4.3, "HSE06, relaxed": -6.0}, "range_in_decades": 2.7}, "250 °C": {"prefactor_THz": 4.8, "log10_of_the_rate_per_second": {"r²SCAN": -1.2, "HSE06": -0.6, "DD-PBE0": -0.6, "HISS": 0.7, "HSE06, relaxed": -0.5}, "range_in_decades": 1.9}, "400 °C": {"prefactor_THz": 5.6, "log10_of_the_rate_per_second": {"r²SCAN": 1.9, "HSE06": 2.5, "DD-PBE0": 2.4, "HISS": 3.4, "HSE06, relaxed": 2.5}, "range_in_decades": 1.5}}}, {"hop": "the spare oxide ion moves on", "the_spare's_place_moves,_whichever_O_takes_it,_by_Å": 5.1, "saddles_on_the_way": 1, "film's_change": {"furthest_move": "O by 2.90 Å", "move_over_0.5_Å": "8 O, 5 Zn and 1 In", "bonds_broken": "2 In–O and 8 Zn–O", "bonds_made": "1 In–O and 10 Zn–O"}, "saddle": {"its_unstable_mode_moves_most": "O", "moving_O's_metals": "Zn at 1.93 Å (4 O), In at 2.04 Å (5 O), Zn at 2.18 Å (4 O)", "atoms_within_3.5_Å_of_the_moving_O_xyz": "O 0.00 0.00 0.00; Zn -0.29 0.28 1.89; In 2.03 -0.12 -0.22; Zn -1.15 -1.80 0.44; O -2.13 -0.34 1.42; Zn -0.39 1.96 -1.67; Zn -0.29 -0.84 -2.52; O -1.77 0.64 -1.94; Zn -2.72 0.56 -0.25; O 1.59 -0.88 -2.13; O 2.14 1.43 1.51; O -0.13 -2.82 1.69; O 2.70 -1.14 1.52", "imaginary_wavenumber_cm⁻¹": 94}, "end": {"it_is": "an oxide ion", "its_anions": [{"atom": "O", "its_metals_(and_how_many_O_each_has)": "Zn at 1.96 Å (4 O), Zn at 2.08 Å (4 O), In at 2.28 Å (5 O), In at 2.32 Å (5 O)", "Bader_charge_e": -1.29}]}, "end_over_the_start_eV": {"r²SCAN": 1.08, "HSE06": 1.17, "DD-PBE0": 1.18, "HISS": 1.43, "HSE06, relaxed": 1.17}, "barrier_eV": {"r²SCAN": 1.75, "HSE06": 1.83, "DD-PBE0": 1.84, "HISS": 2.06, "HSE06, relaxed": 1.83}, "barrier's_range_across_methods": {"eV": 0.31, "percent_of_their_mean": 17}, "zero-point_change_eV": -0.08, "rates": {"100 °C": {"prefactor_THz": 2700.0, "log10_of_the_rate_per_second": {"r²SCAN": -8.2, "HSE06": -9.3, "DD-PBE0": -9.4, "HISS": -12.4, "HSE06, relaxed": -9.3}, "range_in_decades": 4.2}, "250 °C": {"prefactor_THz": 2200.0, "log10_of_the_rate_per_second": {"r²SCAN": -1.5, "HSE06": -2.3, "DD-PBE0": -2.4, "HISS": -4.5, "HSE06, relaxed": -2.3}, "range_in_decades": 3.0}, "400 °C": {"prefactor_THz": 2000.0, "log10_of_the_rate_per_second": {"r²SCAN": 2.2, "HSE06": 1.6, "DD-PBE0": 1.6, "HISS": -0.1, "HSE06, relaxed": 1.6}, "range_in_decades": 2.4}}, "notes": ["Its prefactor is unusually large, as the modes are much softer at the saddle. The harmonic rate may be too high.", "Much of the cell rearranges on the way, so its barrier and prefactor may depend strongly on the cell's size."]}], "barriers_of_the_other_hops_that_were_found,_in_r²SCAN_at_the_lower_cutoff_eV": [1.81, 2.3]}, {"charge": "0", "start": {"it_is": "a peroxide ion", "bonds": ["O–O at 1.478 Å"], "its_anions": [{"atom": "O", "its_metals_(and_how_many_O_each_has)": "In at 2.18 Å (6 O), In at 2.21 Å (6 O), Zn at 2.29 Å (5 O)", "Bader_charge_e": -0.74}, {"atom": "O", "its_metals_(and_how_many_O_each_has)": "Zn at 1.97 Å (4 O), Zn at 2.05 Å (4 O)", "Bader_charge_e": -0.68}]}, "other_charges'_lowest_forms,_with_electrons_at_the_conduction_edge": {"−1": {"away_Å": 2.2, "over_this_start,_with_that_move_but_no_barrier_eV": {"HSE06, relaxed": -0.6}}, "−2": {"away_Å": 2.1, "over_this_start,_with_that_move_but_no_barrier_eV": {"r²SCAN": -1.73, "HSE06": -2.08, "DD-PBE0": -2.72, "HISS": -3.08, "HSE06, relaxed": -2.12}}}, "search": "36 relaxations at neighbouring places, 14 NEBs and 17 saddles, some of which may be the same", "hops": [{"hop": "the O–O bond passes to another pair of O", "saddles_on_the_way": 3, "film's_change": {"furthest_move": "O by 2.72 Å", "move_over_0.5_Å": "3 O, 2 Zn and 1 In", "bonds_broken": "2 In–O and 3 Zn–O", "bonds_made": "2 In–O and 3 Zn–O"}, "saddle": {"its_unstable_mode_moves_most": "O", "bonds": ["O–O at 2.055 Å", "O–O at 1.892 Å"], "its_anions": [{"atom": "O", "its_metals_(and_how_many_O_each_has)": "Zn at 1.98 Å (4 O), In at 2.15 Å (5 O), In at 2.18 Å (6 O)", "Bader_charge_e": -1.08}, {"atom": "O", "its_metals_(and_how_many_O_each_has)": "Zn at 1.94 Å (4 O), Zn at 2.04 Å (5 O), Zn at 2.21 Å (4 O), Zn at 2.23 Å (5 O)", "Bader_charge_e": -1.01}, {"atom": "O", "its_metals_(and_how_many_O_each_has)": "Zn at 1.93 Å (4 O), Zn at 1.97 Å (5 O)", "Bader_charge_e": -0.68}], "moving_O's_metals": "Zn at 1.93 Å (4 O), Zn at 1.97 Å (5 O)", "atoms_within_3.5_Å_of_the_moving_O_xyz": "O 0.00 0.00 0.00; O -1.05 -0.21 1.56; Zn -1.32 1.05 -0.93; Zn 1.17 -0.32 1.55; O 1.42 -0.34 -1.45; O 0.91 -2.26 1.08; In 0.77 -2.40 -1.10; Zn -1.45 -2.15 1.11; Zn -1.61 1.62 1.90; O -1.33 -2.49 -0.96; O -1.80 2.63 0.22; O -0.50 2.07 -2.39; O -2.89 0.08 -1.45; O 2.54 1.00 1.82; In 0.75 0.60 -3.25; Zn 3.33 -0.30 -0.92", "imaginary_wavenumber_cm⁻¹": 326}, "end": {"it_is": "a peroxide ion", "bonds": ["O–O at 1.503 Å"], "its_anions": [{"atom": "O", "its_metals_(and_how_many_O_each_has)": "Zn at 2.05 Å (5 O), Zn at 2.12 Å (5 O), Zn at 2.16 Å (4 O)", "Bader_charge_e": -0.71}, {"atom": "O", "its_metals_(and_how_many_O_each_has)": "Zn at 1.94 Å (4 O), Zn at 1.98 Å (4 O), Zn at 2.14 Å (5 O)", "Bader_charge_e": -0.73}]}, "end_over_the_start_eV": {"r²SCAN": 0.4, "HSE06": 0.44, "DD-PBE0": 0.44, "HISS": 0.46, "HSE06, relaxed": 0.43}, "barrier_eV": {"r²SCAN": 1.1, "HSE06": 1.58, "DD-PBE0": 1.6, "HISS": 1.95, "HSE06, relaxed": 1.57}, "barrier's_range_across_methods": {"eV": 0.85, "percent_of_their_mean": 54}, "zero-point_change_eV": -0.06, "rates": {"100 °C": {"prefactor_THz": 42.0, "log10_of_the_rate_per_second": {"r²SCAN": -1.2, "HSE06": -7.7, "DD-PBE0": -8.0, "HISS": -12.7, "HSE06, relaxed": -7.6}, "range_in_decades": 11.5}, "250 °C": {"prefactor_THz": 32.0, "log10_of_the_rate_per_second": {"r²SCAN": 2.9, "HSE06": -1.7, "DD-PBE0": -1.9, "HISS": -5.3, "HSE06, relaxed": -1.7}, "range_in_decades": 8.2}, "400 °C": {"prefactor_THz": 29.0, "log10_of_the_rate_per_second": {"r²SCAN": 5.2, "HSE06": 1.6, "DD-PBE0": 1.5, "HISS": -1.1, "HSE06, relaxed": 1.7}, "range_in_decades": 6.4}}}], "barriers_of_the_other_hops_that_were_found,_in_r²SCAN_at_the_lower_cutoff_eV": [1.19, 1.27, 1.48, 1.68, 1.69, 1.78, 2.22], "notes": ["r²SCAN's search also met a minimum 0.12 eV under the start, with the defect 3.2 Å away and 4 of the atoms moved by over 0.5 Å.", "In r²SCAN, HSE06, DD-PBE0, HISS and relaxed HSE06, another charge's lowest form lies under the top of every hop that was found, so it may sooner change its charge in a film that has free electrons. Doing so in place may take more."]}], "note_on_the_runs": "A run of rough relaxations has up to four, with the time of all and the steps of the longest.", "run_times": ["rough r²SCAN relaxations of a search, in our DFT code, 21 runs (151 atoms): 298 to 1,755 s each on 4 vCPUs (AMD EPYC, AMD EPYC 9755, AMD EPYC 9845, Intel Xeon).", "rough r²SCAN bands, with their saddles and descents, in our DFT code, 51 runs (151 atoms): 122 to 3,826 s each on 4 vCPUs (AMD EPYC, AMD EPYC 9755, Intel Xeon).", "r²SCAN saddle search and single point, in our DFT code, 5 runs (151 atoms): 189 to 348 s each on 8 vCPUs (AMD EPYC, AMD EPYC 9755, Intel Xeon).", "single points in HSE06, DD-PBE0, HISS, with the search for lower states, in our DFT code, 6 runs (151 atoms): 34 to 58 s each on one H100.", "HSE06 saddle search and single point, in our DFT code, 3 runs (151 atoms): 22 to 30 s each on one H100.", "r²SCAN relaxation and single point, in our DFT code, 5 runs (151 atoms): 154 to 425 s each on 8 vCPUs (AMD EPYC, AMD EPYC 9755, Intel Xeon).", "HSE06 relaxation and single point, in our DFT code, 3 runs (151 atoms): 19 s each on one H100.", "the whole cell's rough r²SCAN force constants, by finite differences, in our DFT code, 8 runs (151 atoms): 8,031 to 29,183 s each on 4 vCPUs (AMD EPYC, AMD EPYC 9755, Intel Xeon).", "single points in HSE06, DD-PBE0, HISS, with the search for lower states, in our DFT code, 4 runs (151 atoms): 492 to 911 s each on 16 vCPUs (AMD EPYC, AMD EPYC 9755).", "HSE06 saddle search and single point, in our DFT code, 2 runs (151 atoms): 370 to 710 s each on 16 vCPUs (AMD EPYC, AMD EPYC 9755).", "HSE06 relaxation and single point, in our DFT code, 2 runs (151 atoms): 273 to 475 s each on 16 vCPUs (AMD EPYC, Intel Xeon 6975P-C)."]}